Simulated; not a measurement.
{"formula": "Sr2InSe4", "space_group": "P-1", "property": "orbital make-up of the electronic states", "method": {"name": "r²SCAN+rVV10, with Löwdin's projections of the states", "program": "our DFT code", "known_error": "In our tests on 61 crystals, our DFT code and VASP agreed within 0.05 eV on a centre and 1 point on a share nine times in ten, but another choice of orbitals often changes a share by 10 to 60% of itself, and typically moves a centre by 0.1 eV, or by 0.3 for an early metal's d and 0.7 for a metal's p."}, "notes": ["Our DFT code projects the states on free atoms' orbitals, made orthogonal by Löwdin's method, and our own script averages over energy, so counts and shares are approximate.", "A shell's centre is the mean energy of the middle 80% of its filled states, over all its element's atoms, and its marks are the means around their 10% and 90% points. Its count includes its share of the bonds, so a formally empty shell has one too.", "Energies are from the valence-band top, and states are counted down to −17 eV. A shell may have gaps between its marks, so its centre is a mean and needn't be a level. Weight in a distant band can pull a mark far out, and the centre too.", "The shares of the highest filled and the lowest empty state are means over any states that are degenerate with them. Those within 0.3 eV can differ, since a flatter band nearby can outweigh that state.", "The rest of the states lies in shells that aren't named, such as most elements' outer s, or in no orbital, as between the atoms. Most metals' empty p shells aren't projected on, so their neighbours' counts and shares take in part of that weight.", "The empty d shell of Sr is projected on for the shares, and not for the counts.", "The d shell of Sr is wide enough to take in part of the neighbours' states, so its weight in the filled states can be too high.", "These states are calculated without spin–orbit coupling, which would split In 5p and Se 4p.", "The remaining notes are on the crystal's structure and ground state.", "The gap in r²SCAN+rVV10 is typically 20 to 30% too narrow, by our tests."], "structure": {"cell": {"a": 6.192, "b": 10.099, "c": 13.153, "alpha": 104.54, "beta": 90.32, "gamma": 90.75}, "sites": [["Sr", "2i", 0.2405, 0.0825, 0.3712], ["Sr", "2i", 0.2538, 0.6222, 0.4786], ["Sr", "2i", 0.2555, 0.4353, 0.1103], ["Sr", "2i", 0.2587, 0.8866, 0.8473], ["In", "2i", 0.1583, 0.8027, 0.105], ["In", "2i", 0.323, 0.2079, 0.698], ["Se", "2i", 0.0567, 0.3605, 0.31], ["Se", "2i", 0.2629, 0.2121, 0.8918], ["Se", "2i", 0.2422, 0.3311, 0.5583], ["Se", "2i", 0.2437, 0.0514, 0.1146], ["Se", "2i", 0.2449, 0.616, 0.9414], ["Se", "2i", 0.2596, 0.9477, 0.609], ["Se", "2i", 0.2513, 0.7466, 0.2824], ["Se", "2i", 0.4445, 0.3608, 0.3083]], "relaxed_in": "r²SCAN+rVV10", "starting_structure": "a guess, made by putting other elements into a known structure and scaling its cell"}, "values": {"filled_shells": {"In 5s": {"electrons_per_atom": 1.0, "centre_eV": -6.2, "lower_mark_eV": -12.6, "upper_mark_eV": -3.9}, "In 5p": {"electrons_per_atom": 1.7, "centre_eV": null, "lower_mark_eV": null, "upper_mark_eV": -1.7}, "Se 4p": {"electrons_per_atom": 4.9, "centre_eV": -1.95, "lower_mark_eV": -4.1, "upper_mark_eV": -0.6}}, "shares_within_0.3_eV_of_the_valence_band_top_percent": {"Se 4p": 88, "Sr 4d": 9, "In 5p": 1, "the rest": 2}, "shares_within_0.3_eV_of_the_conduction_band_bottom_percent": {"Se 4p": 73, "Sr 4d": 13, "In 5p": 1, "the rest": 13}, "shares_of_the_highest_filled_state_percent": {"Se 4p": 90, "Sr 4d": 7, "the rest": 3}, "shares_of_the_lowest_empty_state_percent": {"Se 4p": 71, "Sr 4d": 13, "In 5p": 1, "In 5s": 1, "the rest": 14}}, "ground_state": {"method": "r²SCAN+rVV10", "program": "our DFT code", "energy_above_hull_meV_per_atom": 48, "magnetic_order": "none"}, "notes_on_the_results": {"notes": ["Part of In 5p lies far down, among the s bands, which pull its lower mark down to −12.2 eV, and can pull its centre too, which comes out at −5.28 eV, so neither is given as a value."]}, "run_times": {"this_property": ["Our DFT code, r²SCAN+rVV10 single point with density of states, 2 runs (28 atoms, 36 k-points, 270-point k-mesh for the density of states): 5.6 to 6.0 min each on 16 vCPUs (Intel Xeon).", "Of these, the runs added for the analysis of the shells (methods run: r²SCAN+rVV10) used 95 vCPU-minutes.", "Of these, the runs added for the analysis of the band edges (methods run: r²SCAN+rVV10) used 89 vCPU-minutes.", "A calculation may also rest on runs that weren't added for it."]}}